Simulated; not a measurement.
{"formula": "In3AlSb4", "space_group": "I-42m", "property": "pair of antisites", "of": {"defect": "Al and In on each other's sites", "charge": 0}, "method": {"name": "r²SCAN+rVV10 supercell, relaxed in a fixed cell", "program": "dft", "known_error": "It wasn't checked against measurement; in seven tests a larger cell changed it by up to 0.34 eV, and may change it by more where the two atoms aren't neighbours or leave their sites."}, "notes": ["Two nearby atoms of unlike elements, from among Al, In and Sb, were exchanged in a supercell of 64 atoms that repeats every 12.8 Å, and all atoms were relaxed in the fixed cell.", "Only the neutral defect was calculated, though in a crystal with a gap a charged one may cost less.", "An element's sites are numbered in the order in which the structure lists them.", "The values leave out spin–orbit coupling.", "The remaining notes are on the crystal's structure and ground state.", "Without spin–orbit coupling, a narrow gap in r²SCAN+rVV10 of a compound of Sb, Te, Hg or Tl can be too wide as well as too narrow.", "With spin–orbit coupling a gap in r²SCAN+rVV10 is usually too narrow, so it needn't be nearer the real one than the gap without."], "values": {"energy_to_exchange_two_nearby_atoms_eV": 0.04}, "structure": {"cell": {"a": 6.425, "c": 12.845}, "sites": [["In", "2a", 0, 0, 0], ["In", "4d", 0, 0.5, 0.25], ["Al", "2b", 0, 0, 0.5], ["Sb", "8i", 0.2395, 0.2395, 0.3792]], "relaxed_in": "r²SCAN+rVV10", "starting_structure": "a guess, made by putting other elements into another crystal's structure, and relaxing or resizing it with learned potentials"}, "ground_state": {"method": "r²SCAN+rVV10", "program": "dft", "energy_above_hull_meV_per_atom": 1, "magnetic_order": "none"}, "notes_on_the_results": {"notes": ["The cheapest pair is Al–In2 (4.54 Å), whose exchange takes 0.04 eV.", "The mean distance to the atoms that were nearest to each site goes from 2.67 to 2.81 Å with In on Al's site (4 Sb) and from 2.81 to 2.68 Å with Al on In2's site (4 Sb).", "The crystal's gap in r²SCAN+rVV10 is 0.59 eV, and the swap leaves no level deep in it, and no free electrons or holes.", "A learned potential (PET-OMat) gave DFT its first guesses, and found no other low minimum by pushing the atoms around this pair, leaving aside any in which it goes back. Also relaxed: Al–In1 (4.54 Å), 0.06 eV higher. Further pairs were relaxed only with that potential, which puts In2–Sb (2.81 Å), In1–Sb (2.83 Å) and Al–Sb (2.67 Å) higher, though it can misrank them."]}, "run_times": {"this_property": ["The learned potential PET-OMat, relaxations of a supercell with an antisite pair (64 atoms, 5 defect positions): 22 s on 16 vCPUs (Intel Xeon).", "r²SCAN+rVV10 relaxation in a fixed cell, 3 runs (64 atoms, 9 k-points, 4 steps): 60 to 84 s each on 16 vCPUs (AMD EPYC), summing to 3.6 min.", "r²SCAN+rVV10 single point, 6 runs (64 atoms): from 65 s (16 k-points) to 2.2 min (9 k-points, spin-polarised) on 16 vCPUs (AMD EPYC), summing to 9.8 min.", "r²SCAN+rVV10 single point, 2 runs (8 atoms): 12 s (72 k-points) and 16 s (128 k-points) on 4 vCPUs (AMD EPYC).", "Together these used 3.7 vCPU-hours.", "Its runs, timed or not, include those on the perfect crystal."]}}